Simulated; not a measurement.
{"property": "local vibrational modes of a defect", "host": "α-Al₂O₃", "formula": "Al2O3", "defect": "Zn on a site of Al paired with an interstitial H", "symbol": "Zn_Al–H_i", "charge": "0", "space_group_of_the_host": "R-3c", "series": ["Local modes of an interstitial H paired with another defect, in α-Al₂O₃", "Local modes of Zn_Al–H_i in α-Al₂O₃, by charge", "Local modes of Zn_Al–H_i(0) across hosts"], "method": "Every value is calculated by DFT, and not measured, in the plane-wave PAW program VASP 6.6.1, and is in the meta-GGA r²SCAN unless it's under another method's name. The cell has 80 sites, on the lattice of r²SCAN in our DFT code, with one mean-value k-point, a cutoff of 500 eV and the PAW files Al, H_GW, O_GW_new and Zn_GW. Each run began with a rough one in PBEsol. The form and spin that it starts from were the lowest at this charge in HSE06, in a search of many sites, shapes and spins in our DFT code, on an earlier build, in which this charge is stable for some Fermi levels. That leaves out states whose carrier spreads into the host's bands. Such a search misses a lower form in about 4% of cases. r²SCAN relaxed that start, and moved the light atom (H#1) by ±0.02 Å along three axes. The other force constants began as the perfect supercell's in r²SCAN, with guessed springs for new bonds. Those that a local mode needs were then calculated, by further moves along it, until at least 95% of it lay along calculated moves. That analysis is by our own code. To compare methods, the screened hybrid HSE06 and the GGAs PBEsol and RPBE were each set to relax the defect in that cell, and to move it there along the highest of those modes, up to three (only the highest of a degenerate set), allowing for a small change in their shape. All keep that one lattice. Each method's own would change its values. A stretch's anharmonic levels solve Schrödinger's equation on r²SCAN's curve along that mode alone. That leaves out its coupling to bends, rotation and the neighbours' own motion, which matters most for H between two atoms or in a strong hydrogen bond. There is no dispersion term, spin–orbit coupling, temperature or zero-point expansion of the lattice.", "lab_check": "For modes of H, r²SCAN passed a check against 43 measured lines, mostly stretches, in Si, Ge, III–V and II–VI compounds and oxides. Taking the anharmonic fundamental where one is given, it was 3.3% off on average and 12% at worst, and its changes between defects in one host were 15% off, with the right sign in all 61 that were over 3%. Ten of those stretches have only a harmonic value, which was 5% too high on average. With the same anharmonic shifts, HSE06 was about 4% off (mostly too high), PBEsol 6% (mostly too low) and RPBE 3%. Over both H and heavier atoms, 45 isotope shifts were 4.6% off. Most of the measured lines were read in abstracts, reviews and tables, and no mode in a gap of the host's bands was among them.", "known_error": "In 95 defects in oxides, nitrides and other crystals with wide gaps, a cell of about twice this size changed local modes by 0.5% on average and 2.6% at most, but for one that relaxed otherwise. A 2×2×2 k-mesh changed those of about 120 defects by 0.2% on average and 3% at most. Harder PAW files at 950 eV changed 115 defects' modes by 0.5% on average and 7% at most. Moving every atom changed three defects' by at most 0.2%. A mode near a band's edge can count as local in one cell and not in another, and one can be missed if it's weakly localised, above all in a gap, or if it lies mostly on a displaced neighbour. Under 1,000 cm⁻¹ HSE06's values, which come from its forces, are now and then rough. ", "definitions": "A local mode here lies outside the perfect crystal's phonon bands (over 1% above their top, or in a gap and 2.5% clear of them), and has at least 30% of its kinetic energy on the light atoms and their neighbours. The defect's other atoms may have modes of their own, which are given apart, and only where they were calculated and lie over 2% above the bands. The point group is that of the atoms within about 3 Å of the defect, to 0.05 Å. Modes that it makes degenerate are given as one, at their mean, since the cell's shape and its k-points can split them, and can lower the point group too. Wavenumbers are harmonic unless they're called anharmonic, and are for each element's commonest isotope. Whether a mode shows in infrared absorption or Raman scattering isn't calculated. A light atom's force constants and own wavenumbers are with every other atom held, along its three principal axes, and aren't lines of a spectrum. Its quartiles are those of the wavenumbers among which its kinetic energy along that axis is shared once all atoms move. Inside the host's bands these are rough, since they rest mostly on the perfect crystal's force constants, and are no sharp lines. A small v is a vacancy.", "structure_in_r²SCAN": {"shape": "One H lies between the sites, with 1 O at 0.99 Å. One Zn lies 0.35 Å from a 6-fold site of Al, with 6 O at 1.85 to 2.40 Å and 1 H at 2.00 Å. Those two atoms are 2.00 Å apart.", "point_group": "C1", "atoms_Å": {"H#1": "0.000 0.000 0.000", "O#2": "0.107 0.601 0.781", "Zn#3": "-1.647 0.743 -0.852", "O#4": "-0.683 -0.879 -1.344"}, "largest_force_left_eV/Å": 0.006}, "electrons_in_r²SCAN": {"net_spin_μB": 0, "least_gap_within_one_spin_at_the_k_point_eV": 7.37, "energies_of_other_net_spins_above_it_unrelaxed_eV": {"2 μB": 7.34}}, "top_of_the_host's_phonon_bands_in_r²SCAN": "877 cm⁻¹, from the force constants of a perfect cell of 190 sites. Those lack the long-range field of the longest longitudinal optical waves, which may lie higher, or in a gap. Without that field a gap among the optical bands can also close, and a mode in it then isn't listed.", "local_modes": [{"r²SCAN_wavenumber_cm⁻¹": 3192, "degeneracy": 1, "lies": "264% above the host's phonon bands", "motion": "It mainly stretches O#2–H#1.", "shares_of_its_kinetic_energy": {"H#1": 0.94, "O#2": 0.06}, "moves_for_a_longest_of_1": {"H#1": "-0.11 -0.59 -0.80", "O#2": "0.01 0.04 0.05"}, "changes_of_bonds_with_those_moves": {"H#1–O#2": 1.06}, "direction_of_H#1's_move": "37° from the c axis", "isotopes_in_r²SCAN": [{"change": "D in place of H at H#1", "wavenumber_cm⁻¹": 2327, "shift_cm⁻¹": -864.6, "ratio_of_H's_to_D's": 1.371}, {"change": "¹⁸O in place of ¹⁶O at O#2", "wavenumber_cm⁻¹": 3181, "shift_cm⁻¹": -10.8}], "anharmonic_in_r²SCAN": {"fundamental_cm⁻¹": "not given, as the stretch pulls on the neighbours too hard for one coordinate to describe it, which makes its harmonic value rough too", "change_in_O#2–H#1_in_Å_and_energy_in_eV": ["-0.269 2.894", "-0.134 0.469", "0.000 0.000", "0.134 0.223", "0.269 0.620", "0.403 0.969", "0.537 1.196", "0.671 1.316"]}, "by_method_cm⁻¹": {"r²SCAN": 3192, "HSE06": 3282, "PBEsol": 2914, "RPBE": 3077}, "methods'_range_as_%_of_their_mean": 11.8}, {"r²SCAN_wavenumber_cm⁻¹": 1288, "degeneracy": 1, "lies": "47% above the host's phonon bands", "motion": "H#1 moves across its bond to O#2: a bend, or wag.", "shares_of_its_kinetic_energy": {"H#1": 0.96}, "moves_for_a_longest_of_1": {"H#1": "0.48 -0.73 0.49"}, "direction_of_H#1's_move": "60° from the c axis", "isotopes_in_r²SCAN": [{"change": "D in place of H at H#1", "wavenumber_cm⁻¹": 936, "shift_cm⁻¹": -351.8, "ratio_of_H's_to_D's": 1.376}], "by_method_cm⁻¹": {"r²SCAN": 1288, "HSE06": 1309, "PBEsol": 1272, "RPBE": 1265}, "methods'_range_as_%_of_their_mean": 3.4}, {"r²SCAN_wavenumber_cm⁻¹": 1030, "degeneracy": 1, "lies": "17% above the host's phonon bands", "motion": "H#1 moves across its bond to O#2: a bend, or wag.", "shares_of_its_kinetic_energy": {"H#1": 0.84, "O#2": 0.07}, "moves_for_a_longest_of_1": {"H#1": "-0.88 -0.32 0.35", "O#2": "0.05 0.03 -0.04"}, "direction_of_H#1's_move": "69° from the c axis", "isotopes_in_r²SCAN": [{"change": "D in place of H at H#1", "no_value": "It then mixes with other modes, or no longer counts as local."}, {"change": "¹⁸O in place of ¹⁶O at O#2", "wavenumber_cm⁻¹": 1026, "shift_cm⁻¹": -3.9}], "by_method_cm⁻¹": {"r²SCAN": 1030, "HSE06": 1023, "PBEsol": 1026, "RPBE": 1003}, "methods'_range_as_%_of_their_mean": 2.7}], "light_atoms_in_r²SCAN": [{"atom": "H#1", "neighbours_Å": {"O#2": 0.991}, "nearest_N_O_or_F_that_it_faces": "O#4, at 1.75 Å from it and 2.71 Å from O#2, with an angle of 163° at the H", "principal_axes": [{"axis": "-0.11 -0.59 -0.80", "force_constant_eV/Å²": 35.5, "own_wavenumber_cm⁻¹": 3094, "quartiles_cm⁻¹": [3190, 3190, 3190]}, {"axis": "0.49 -0.73 0.48", "force_constant_eV/Å²": 5.95, "own_wavenumber_cm⁻¹": 1267, "quartiles_cm⁻¹": [1290, 1290, 1290]}, {"axis": "0.86 0.34 -0.37", "force_constant_eV/Å²": 3.53, "own_wavenumber_cm⁻¹": 975, "quartiles_cm⁻¹": [1030, 1030, 1030]}], "harmonic_zero_point_energy_saved_by_D_meV": 94}], "bonds_by_method_Å": {"H#1–O#2": {"r²SCAN": 0.991, "HSE06": 0.987, "PBEsol": 1.016, "RPBE": 1.0}, "H#1···O#4": {"r²SCAN": 1.746, "HSE06": 1.746, "PBEsol": 1.687, "RPBE": 1.724}}, "host_crystal": {"primitive_cell_Å": ["-4.7596 0.0000 0.0000", "2.3798 -4.1219 0.0000", "-2.3798 1.3740 4.3321"], "supercell_matrices": {"80 sites": [[-2, -2, 0], [-2, 0, 0], [0, 0, -2]]}}, "run_times": ["r²SCAN relaxation, force constants and local modes, in VASP, in the small cell (81 atoms): 2,552 s on 16 vCPUs (AMD EPYC).", "HSE06 relaxation and displacements, in VASP, in the small cell (81 atoms): 1,914 s on 16 vCPUs (AMD EPYC).", "PBEsol relaxation and displacements, in VASP, in the small cell (81 atoms): 197 s on 16 vCPUs (AMD EPYC).", "RPBE relaxation and displacements, in VASP, in the small cell (81 atoms): 368 s on 16 vCPUs (AMD EPYC).", "r²SCAN single point at another spin, in VASP, in the small cell (81 atoms): 161 s on 16 vCPUs (AMD EPYC)."]}